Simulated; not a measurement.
{"formula": "SrYGa3", "space_group": "Cmcm", "property": "Bader charges", "method": {"name": "r²SCAN, with Bader's analysis of the density", "program": "our DFT code", "known_error": "In our tests on over 100 crystals, our DFT code's and VASP's mean charges of an element differed by 0.01 e in the median, and by about 0.3 e at most, in perchlorates, where our DFT code's match a calculation with all the electrons."}, "notes": ["Sites are numbered by element in the order of the structure's list, and are given only where an element's atoms differ by 0.05 e or more.", "A Bader charge is not an oxidation state: in a salt it's usually smaller, and in an alloy it also counts how the atoms share the space.", "Our own script averages the atoms' charges, and gives any maximum of the density on a bond between two like atoms of a non-metal or metalloid to those atoms.", "Electrons between the atoms, as in an electride, count as an atom's unless the density has a maximum there."], "structure": {"cell": {"a": 4.275, "b": 27.294, "c": 4.232}, "sites": [["Sr", "4c", 0, 0.199, 0.25], ["Y", "4c", 0, 0.9346, 0.25], ["Ga", "4c", 0, 0.3418, 0.25], ["Ga", "4c", 0, 0.5222, 0.25], ["Ga", "4c", 0, 0.6104, 0.25]], "relaxed_in": "r²SCAN", "starting_structure": "a guess, made by putting other elements into a known structure and scaling its cell"}, "values": {"mean_charges_e": {"Sr": 1.26, "Y": 1.67, "Ga": -0.98}, "charges_of_unlike_sites_e": {"Ga1": -1.25, "Ga2": -0.86, "Ga3": -0.82}, "mean_basin_volumes_Å3": {"Sr": 22.7, "Y": 17.8, "Ga": 27.7}}, "ground_state": {"method": "r²SCAN", "program": "our DFT code", "energy_above_hull_meV_per_atom": 32, "magnetic_order": "none"}, "run_times": {"this_property": ["Our DFT code, r²SCAN single point with Bader charges (10 atoms, 384 k-points): 42 s on 4 vCPUs (AMD EPYC)."]}}